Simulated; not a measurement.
{"series": "Diffusion of Al in place of Si, with one Si vacancy, along grain boundaries of TiSi2 (C54)", "what_changes": "the boundary", "about": "These values are gathered from the members' own records, and the series may have further members that aren't given here. A pair of members is compared in the methods that have both. The methods disagree on it if two put it in opposite orders, each by more than any stated margin, and it's otherwise too close to tell if one is within that margin. Signs are counted likewise. A percentage is null where the mean size is within the margin. Agreement between methods doesn't show that they're right.", "quantities": [{"quantity": "migration barrier in the easiest direction, in eV", "methods_and_checks": ["r²SCAN forms and saddles in the DFT code, from a learned potential's search, with the other methods as single points on those structures, scaled to their own lattices. They're at 0 K, with one defect in a small periodic cell. Each migration barrier counts from the lowest state in its own cell, so a boundary that binds the mover can have a higher one than the crystal and still carry more. A migration barrier leaves out the cost of forming the defect. Antisites weren't sought beside a guest, while one of the host's own defects stands for any small group that was found with that atom less or more. Too few measurements could be compared to pass or fail our migration barriers in conducting compounds. The mean error of r²SCAN was 1.56 eV for 3 loosely measured activation energies of guests in films of TiN (205% of their size, with all of ours too high). Such measurements disagree widely, and a film may have open gaps between its grains."], "members": [{"member": "(011) twin boundary", "r²SCAN": 0.97, "PBEsol": 0.91, "RPBE": 0.88}, {"member": "(101) twin boundary", "r²SCAN": 1.63, "PBEsol": 1.67, "RPBE": 1.52}, {"member": "(131) twin boundary", "r²SCAN": 1.41, "PBEsol": 1.35, "RPBE": 1.22}, {"member": "(113) twin boundary", "note": "For Al in place of Si, with one Si vacancy, at the boundary: its highest hop along [1-10] moves 4 atoms at once, by 7.2 Å in all, in a cell only 8.3 Å wide, so its barrier may depend on that width.", "r²SCAN": 1.13, "PBEsol": 1.46, "RPBE": 1.21}], "agreement": {"margin": 0.05, "all methods": {"on_each_member's_sign": {"agree": 4, "disagree": 0}, "on_each_pair's_order": {"agree": 5, "disagree": 1}}, "PBEsol against r²SCAN": {"on_each_member's_sign": {"agree": 4, "disagree": 0}, "on_each_pair's_order": {"agree": 5, "disagree": 1}, "mean_difference": 0.0625, "mean_absolute_difference_as_percent_of_the_mean_size": 9.5, "mean_absolute_difference_in_changes_between_members_as_percent_of_their_mean_size": 56.2}, "RPBE against r²SCAN": {"on_each_member's_sign": {"agree": 4, "disagree": 0}, "on_each_pair's_order": {"agree": 5, "disagree": 0, "too_close_to_tell": 1}, "mean_difference": -0.0775, "mean_absolute_difference_as_percent_of_the_mean_size": 9.1, "mean_absolute_difference_in_changes_between_members_as_percent_of_their_mean_size": 36.7}}}, {"quantity": "segregation energy of the lowest state, in eV (negative where it's bound)", "methods_and_checks": ["r²SCAN forms and saddles in the DFT code, from a learned potential's search, with the other methods as single points on those structures, scaled to their own lattices. They're at 0 K, with one defect in a small periodic cell. Each migration barrier counts from the lowest state in its own cell, so a boundary that binds the mover can have a higher one than the crystal and still carry more. A migration barrier leaves out the cost of forming the defect. Antisites weren't sought beside a guest, while one of the host's own defects stands for any small group that was found with that atom less or more. Too few measurements could be compared to pass or fail our migration barriers in conducting compounds. The mean error of r²SCAN was 1.56 eV for 3 loosely measured activation energies of guests in films of TiN (205% of their size, with all of ours too high). Such measurements disagree widely, and a film may have open gaps between its grains. "], "members": [{"member": "(011) twin boundary", "r²SCAN": -0.44, "PBEsol": -0.45, "RPBE": -0.42}, {"member": "(101) twin boundary", "r²SCAN": -1.66, "PBEsol": -1.62, "RPBE": -1.5}, {"member": "(131) twin boundary", "r²SCAN": -1.48, "PBEsol": -1.55, "RPBE": -1.35}, {"member": "(113) twin boundary", "note": "For Al in place of Si, with one Si vacancy, at the boundary: its highest hop along [1-10] moves 4 atoms at once, by 7.2 Å in all, in a cell only 8.3 Å wide, so its barrier may depend on that width.", "r²SCAN": -2.38, "PBEsol": -2.61, "RPBE": -2.29}], "agreement": {"margin": 0.05, "all methods": {"on_each_member's_sign": {"agree": 4, "disagree": 0}, "on_each_pair's_order": {"agree": 6, "disagree": 0}}, "PBEsol against r²SCAN": {"on_each_member's_sign": {"agree": 4, "disagree": 0}, "on_each_pair's_order": {"agree": 6, "disagree": 0}, "mean_difference": -0.0675, "mean_absolute_difference_as_percent_of_the_mean_size": 5.9, "mean_absolute_difference_in_changes_between_members_as_percent_of_their_mean_size": 14.5}, "RPBE against r²SCAN": {"on_each_member's_sign": {"agree": 4, "disagree": 0}, "on_each_pair's_order": {"agree": 6, "disagree": 0}, "mean_difference": 0.1, "mean_absolute_difference_as_percent_of_the_mean_size": 6.7, "mean_absolute_difference_in_changes_between_members_as_percent_of_their_mean_size": 7.7}}}, {"quantity": "migration barrier in the easiest direction less the perfect crystal's, in eV", "methods_and_checks": ["r²SCAN forms and saddles in the DFT code, from a learned potential's search, with the other methods as single points on those structures, scaled to their own lattices. They're at 0 K, with one defect in a small periodic cell. Each migration barrier counts from the lowest state in its own cell, so a boundary that binds the mover can have a higher one than the crystal and still carry more. A migration barrier leaves out the cost of forming the defect. Antisites weren't sought beside a guest, while one of the host's own defects stands for any small group that was found with that atom less or more. Too few measurements could be compared to pass or fail our migration barriers in conducting compounds. The mean error of r²SCAN was 1.56 eV for 3 loosely measured activation energies of guests in films of TiN (205% of their size, with all of ours too high). Such measurements disagree widely, and a film may have open gaps between its grains."], "members": [{"member": "(011) twin boundary", "r²SCAN": 0.21, "PBEsol": 0.11, "RPBE": 0.17}, {"member": "(101) twin boundary", "r²SCAN": 0.86, "PBEsol": 0.87, "RPBE": 0.8}, {"member": "(131) twin boundary", "r²SCAN": 0.64, "PBEsol": 0.55, "RPBE": 0.5}, {"member": "(113) twin boundary", "note": "For Al in place of Si, with one Si vacancy, at the boundary: its highest hop along [1-10] moves 4 atoms at once, by 7.2 Å in all, in a cell only 8.3 Å wide, so its barrier may depend on that width.", "r²SCAN": 0.37, "PBEsol": 0.66, "RPBE": 0.5}], "agreement": {"margin": 0.05, "all methods": {"on_each_member's_sign": {"agree": 4, "disagree": 0}, "on_each_pair's_order": {"agree": 5, "disagree": 1}}, "PBEsol against r²SCAN": {"on_each_member's_sign": {"agree": 4, "disagree": 0}, "on_each_pair's_order": {"agree": 5, "disagree": 1}, "mean_difference": 0.0275, "mean_absolute_difference_as_percent_of_the_mean_size": 23.6, "mean_absolute_difference_in_changes_between_members_as_percent_of_their_mean_size": 57.2}, "RPBE against r²SCAN": {"on_each_member's_sign": {"agree": 4, "disagree": 0}, "on_each_pair's_order": {"agree": 5, "disagree": 0, "too_close_to_tell": 1}, "mean_difference": -0.0275, "mean_absolute_difference_as_percent_of_the_mean_size": 17.8, "mean_absolute_difference_in_changes_between_members_as_percent_of_their_mean_size": 37.4}}}, {"quantity": "activation energy of that mover's dilute flux in the easiest direction less the perfect crystal's, in eV (with the segregation energy counted)", "methods_and_checks": ["r²SCAN forms and saddles in the DFT code, from a learned potential's search, with the other methods as single points on those structures, scaled to their own lattices. They're at 0 K, with one defect in a small periodic cell. Each migration barrier counts from the lowest state in its own cell, so a boundary that binds the mover can have a higher one than the crystal and still carry more. A migration barrier leaves out the cost of forming the defect. Antisites weren't sought beside a guest, while one of the host's own defects stands for any small group that was found with that atom less or more. Too few measurements could be compared to pass or fail our migration barriers in conducting compounds. The mean error of r²SCAN was 1.56 eV for 3 loosely measured activation energies of guests in films of TiN (205% of their size, with all of ours too high). Such measurements disagree widely, and a film may have open gaps between its grains. "], "members": [{"member": "(011) twin boundary", "r²SCAN": -0.23, "PBEsol": -0.33, "RPBE": -0.25}, {"member": "(101) twin boundary", "r²SCAN": -0.8, "PBEsol": -0.76, "RPBE": -0.7}, {"member": "(131) twin boundary", "r²SCAN": -0.84, "PBEsol": -1.0, "RPBE": -0.85}, {"member": "(113) twin boundary", "note": "For Al in place of Si, with one Si vacancy, at the boundary: its highest hop along [1-10] moves 4 atoms at once, by 7.2 Å in all, in a cell only 8.3 Å wide, so its barrier may depend on that width.", "r²SCAN": -2.01, "PBEsol": -1.95, "RPBE": -1.79}], "agreement": {"margin": 0.05, "all methods": {"on_each_member's_sign": {"agree": 4, "disagree": 0}, "on_each_pair's_order": {"agree": 5, "disagree": 0, "too_close_to_tell": 1}}, "PBEsol against r²SCAN": {"on_each_member's_sign": {"agree": 4, "disagree": 0}, "on_each_pair's_order": {"agree": 5, "disagree": 0, "too_close_to_tell": 1}, "mean_difference": -0.04, "mean_absolute_difference_as_percent_of_the_mean_size": 9.3, "mean_absolute_difference_in_changes_between_members_as_percent_of_their_mean_size": 14.9}, "RPBE against r²SCAN": {"on_each_member's_sign": {"agree": 4, "disagree": 0}, "on_each_pair's_order": {"agree": 5, "disagree": 0, "too_close_to_tell": 1}, "mean_difference": 0.0725, "mean_absolute_difference_as_percent_of_the_mean_size": 9.0, "mean_absolute_difference_in_changes_between_members_as_percent_of_their_mean_size": 15.4}}}]}